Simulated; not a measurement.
{"formula": "Pt5Si", "space_group": "C2/m", "property": "plasma frequency and Fermi velocity", "method": {"name": "r²SCAN", "program": "The DFT code and BoltzTraP2 26.3.1", "known_error": "In our tests on 28 metals, its plasma frequencies missed the measured ones by 13% in the median and were mostly too high, most of all in the magnets Fe and FeSn, at 1.7 and 2.6 times the measured."}, "notes": ["BoltzTraP2 interpolated the bands from 1593 irreducible k-points. The sums over the Fermi surface are at 300 K, without spin–orbit coupling. The plasma frequency is Drude's, unscreened. All electrons are taken to have one mean free path λ, which isn't calculated. Correlations that make electrons heavier are left out."], "caution": "The crystal's structure or ground state is in some doubt; see the notes after the results.", "values": {"plasma_frequency_eV": 4.05, "rms_fermi_velocity_1e5_m_per_s": 3.82, "resistivity_times_mean_free_path_1e-16_ohm_m2": 12.7, "lowest_plasma_frequency_eV": 3.78, "highest_plasma_frequency_eV": 4.38, "resistivity_times_mean_free_path_along_best_axis_1e-16_ohm_m2": 11.0, "resistivity_times_mean_free_path_along_worst_axis_1e-16_ohm_m2": 14.1}, "structure": {"cell": {"a": 9.167, "b": 3.965, "c": 5.61, "beta": 116.76}, "sites": [["Pt", "2a", 0, 0, 0], ["Pt", "4i", 0.3848, 0, 0.2189], ["Pt", "4i", 0.2902, 0, 0.6848], ["Si", "2c", 0, 0, 0.5]], "relaxed_in": "r²SCAN", "starting_structure": "a guess, made by putting other elements into a known structure and scaling its cell"}, "ground_state": {"method": "r²SCAN", "program": "dft", "energy_above_hull_meV_per_atom": 123, "magnetic_order": "none"}, "notes_on_the_results": {"notes": ["The plasma frequency is 4.38 eV along b, 3.98 at 12° from a and 3.78 at 12° from the normal to the ab plane, with a root mean square of 4.05.", "The resistivity times λ is 11.0 × 10⁻¹⁶ Ω m² along b, 13.4 at 13° from c and 14.1 at 13° from the normal to the bc plane, with a harmonic mean of 12.7.", "The remaining notes are on the crystal's structure and ground state.", "The crystal's relaxation moved far from the starting structure."]}, "run_times": {"this_property": ["r²SCAN single point with band energies (6 atoms, 480 k-points, bands at 238 k-points): 21 s on 4 vCPUs (AMD EPYC).", "r²SCAN single point with band energies, 4 runs (6 atoms, 480 k-points): from 6 s (bands at 320 k-points) to 18 s (bands at 1,593 k-points) on 16 vCPUs (AMD EPYC), summing to 47 s.", "BoltzTraP2, band interpolation and Boltzmann transport, 3 runs (6 atoms, 6 bands): from 6 s (238 irreducible k-points) to 16 s (1,593 irreducible k-points) on 4 vCPUs (Intel Xeon), summing to 29 s.", "Together these used 16 vCPU-minutes."]}}